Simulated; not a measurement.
{"material": "Pm-3m HoTl(110) on Fd-3m La₂Hf₂O₇(110)", "family": "metals on semiconductors and insulators", "design": {"substrate": "La2Hf2O7", "film": "HoTl", "fit": 1}, "method": "One abrupt interface between two stoichiometric slabs in vacuum, at 0 K, with the film strained to the substrate. Indices are on the axes of each space group's standard setting. Each crystal was relaxed beforehand in r²SCAN+rVV10 in VASP. The learned potential PET-MAD ranked its faces and endings, and with D3 chose the arrangement, and but for magnetic metals and some other magnets set the film's thinning and inner displacements and each slab's far face, which DFT holds as they are. r²SCAN+rVV10 in our DFT code (PAW, 480 eV, dipole correction) relaxed up to 6 Å on each side of the interface, and the same atoms of each slab alone, for up to three pairs of endings. The values are those of the pair with the highest work of separation less the cost of its two cuts, which is the potential's less what the bare slabs gain in DFT. Band edges are those of the unstrained bulk crystals in HSE06, plus any spin–orbit shift from r²SCAN in VASP, lined up by the atoms' potentials in each slab's middle, and followed to the interface along any field there.", "check_against_measurements": {"summary": "The barriers were compared with published measurements on 249 pairs, whatever face was measured and with a pair's two barriers related by its measured gap, and were 0.45 eV off for electrons and 0.53 for holes (root mean square), with the largest misses on wide gaps. Their differences between two substrates under one metal beat predicting none, though for electrons only narrowly without the gaps of over 5 eV, but those between two metals on one substrate didn't: they were 0.44 eV off against 0.38, though 70% of those measured at 0.2 eV or more had the right sign. The works were compared with those of 62 pairs, mostly from liquid drops on ceramics or glass and then raised by 28% (the median by which the solid metals' calculated surface energies exceed their liquids' measured surface tensions), and were 0.76 J/m² too high on average, most of all on nitrides, SiC and diamond, and their differences were worse than predicting none (1.04 against 0.54 J/m²). The dipole is unchecked. Where two metals' barriers were calculated to differ by 0.65 eV or more, the measured difference was typically a third of that, so a ranking of metals is the calculation's, and may not hold in real contacts. The 25 electron barriers that were calculated at 0.6 eV or less, with 1.5 eV or more for holes, were 0.5 eV too low on average. About a fifth of the library was added after this comparison: most of its magnets, ordered alloys and semimetals, every crystal of over 24 atoms, and those with Pr, Nd or a noble gas. Eleven electron barriers with those metals, seven of them Cr's, were then 0.77 eV off, or 0.43 without Cr on BN, which was 2.2 eV too low. Three more were stopped unfinished.", "properties": {"electron barrier": {"bar": "missed, with an error in a change of substrate of 0.63 eV, against a bar of 0.40 and 1.31 for predicting no change", "least_change_taken_as_resolved": "0.65 eV"}, "hole barrier": {"bar": "missed, with an error in a change of substrate of 0.80 eV, against a bar of 0.40 and 1.71 for predicting no change", "least_change_taken_as_resolved": "0.8 eV"}}, "failed": {"a barrier's change between two metals on one substrate": "an error of 0.44 eV, against a bar of 0.40 and 0.38 for predicting no change", "work of separation": "an error in a change of 1.04 J/m², against a bar of 0.45 and 0.54 for predicting no change"}}, "known_limit": "Against measurements of liquid metals on crystals with a gap, this method's works of separation did worse than predicting no change. They are those of ideal, clean faces, and can be many times the measured ones, above all on diamond, SiC and nitrides. Where our DFT code holds a lanthanide's 4f shell in the core, it uses pslibrary's PAW files with an added f projector. That projector was set by agreement with VASP, so a repeat in VASP isn't wholly independent. Our DFT code often warns that a k-mesh, which is shifted off Γ, lacks the crystal's symmetry. For 107 bulk crystals with that warning, the HSE06 gaps were within 0.1 eV of VASP's. Its effect on the slabs is untested.", "warnings": ["The 4f electrons of Ho are held in the core, as for a trivalent atom, by pslibrary's PAW files with an added f projector that was set by agreement with VASP.", "Nothing tests how far the two crystals would react in time, or whether this interface could be grown. Other faces, endings or oxygen contents can give very different values."], "caution": "Some of these results are doubtful; see the notes after them.", "substrate": {"formula": "La2Hf2O7", "space_group": "Fd-3m", "lattice_lengths_A": [10.736, 10.736, 10.736], "face": "(110)", "cells_in_the_ending": 1, "outer_planes_before_relaxing": "O₂, LaHf at 0.3 Å, O₂ at 0.7 Å, La₂Hf₂O₆ at 2.2 Å (the cut goes through a plane of O₄, and leaves it partly filled, with O₂)", "on_the_relaxed_bare_face": "each element's outermost atom lies at a depth of 0.0 Å for O, 0.2 Å for La and 0.3 Å for Hf", "hse06_gap_eV": 5.9, "r2scan_rvv10_gap_without_spin_orbit_coupling_eV": 4.76, "spin_orbit_coupling_included": true, "bare_ionisation_energy_eV": 6.66, "bare_electron_affinity_eV": 0.76}, "film": {"formula": "HoTl", "space_group": "Pm-3m", "lattice_lengths_A": [3.731, 3.731, 3.731], "face": "(110)", "cells_in_the_ending": 1, "outer_planes_before_relaxing": "HoTl, HoTl at 2.6 Å", "on_the_relaxed_bare_face": "each element's outermost atom lies at a depth of 0.0 Å for Tl and 0.1 Å for Ho", "note": "The lattice lengths are the unstrained crystal's, and the bare levels the strained film's.", "bare_work_function_eV": 3.75}, "fit": "4 cells of HoTl(110) on 1 of La₂Hf₂O₇(110), with [001] along [1-10], in 81.5 Å² and 150 atoms; the film is strained by +1.7% and +1.7% in the plane and −1.7% along its normal", "values": {"electron_barrier_eV": 1.64, "hole_barrier_eV": 4.27, "work_of_separation_J_per_m2": 1.31, "shortest_distance_across_A": 2.18, "interface_dipole_eV": 1.35}, "standard_errors": {}, "definitions": {"electron_barrier_eV": "The substrate's conduction edge less the Fermi level.", "hole_barrier_eV": "The Fermi level less the substrate's valence edge.", "work_of_separation_J_per_m2": "The energy to part the interface into two relaxed slabs, with the film still strained.", "shortest_distance_across_A": "The shortest distance between an atom of the substrate and one of the film.", "interface_dipole_eV": "How far joining raises the film's levels against the substrate's, from where a common vacuum level puts them."}, "search": ["the learned potential PET-MAD, with D3's dispersion, relaxed 32 placings, and has a work of separation of 1.32 J/m² for this one", "La₂Hf₂O₇ ends, before relaxing and in one cell of its face, in O₂, LaHf at 0.3 Å, O₂ at 0.7 Å, La₂Hf₂O₆ at 2.2 Å (the cut goes through a plane of O₄, and leaves it partly filled, with O₂)", "HoTl ends, before relaxing and in one cell of its face, in HoTl, HoTl at 2.6 Å", "the potential has no spin, and was given Y in place of Ho"], "other_endings": [], "bonding": "shortest distance across 2.18 Å (Ho–O, the film's atom first); contacts within 1.17 times their covalent radii and 0.7 Å of both atoms' shortest: Ho–O 4.9 per nm² at 2.18–2.22 Å, Tl–Hf 1.2 per nm² at 2.87 Å, Tl–La 2.5 per nm² at 3.11–4.10 Å", "structure": {"cell_A": [[7.592, 0.0, 0.0], [0.0, 10.736, 0.0], [0.0, 0.0, 46.08]], "symbols": "O O La Hf O O La La Hf Hf O O O O O O O O O O La La Hf Hf O O O O La La Hf Hf O O O O O O O O O O La La Hf Hf O O O O La La Hf Hf O O O O O O O O O O La La Hf Hf O O O O La La Hf Hf O O O O O O O O O O La La Hf Hf O O O O La La Hf Hf O O O O O O O O La Hf O O Ho Tl Ho Tl Ho Tl Ho Tl Ho Tl Ho Tl Ho Tl Ho Tl Ho Tl Ho Tl Ho Tl Ho Tl Ho Tl Ho Tl Ho Tl Ho Tl Ho Tl Ho Tl Ho Tl Ho Tl", "substrate_atoms": 110, "positions_from_the_learned_potential_A": [[5.9, 8.11, 6.96], [1.69, 8.11, 6.96], [3.79, 9.57, 7.17], [7.59, 9.23, 7.3], [1.48, 0.01, 7.52], [6.12, 0.01, 7.52], [1.92, 6.7, 8.93], [5.67, 6.7, 8.93], [1.8, 1.2, 9.12], [5.79, 1.2, 9.12], [3.79, 8.3, 8.98], [0.0, 5.51, 9.06], [0.0, 2.12, 9.05], [3.8, 0.72, 8.79], [0.0, 8.55, 9.11], [3.8, 5.18, 9.04], [1.58, 10.7, 10.62], [2.26, 2.7, 10.48], [5.34, 2.7, 10.48], [6.01, 10.7, 10.62], [7.59, 4.04, 10.78], [3.8, 9.26, 11.02], [7.59, 9.32, 11.01], [3.79, 4.1, 10.81], [6.01, 8.07, 11.29], [5.35, 5.36, 11.31], [2.24, 5.36, 11.3], [1.58, 8.07, 11.3], [5.69, 1.34, 12.83], [1.9, 1.34, 12.83], [5.69, 6.71, 12.83], [1.9, 6.71, 12.83], [7.59, 2.68, 12.83], [3.8, 10.74, 12.83], [3.8, 7.57, 12.83], [0.0, 5.85, 12.83], [3.8, 3.16, 12.83], [0.0, 10.26, 12.83], [5.35, 5.37, 14.39], [6.03, 8.05, 14.39], [1.56, 8.05, 14.39], [2.24, 5.37, 14.39], [3.8, 9.39, 14.73], [0.0, 4.03, 14.73], [3.8, 4.03, 14.73], [0.0, 9.39, 14.73], [2.24, 2.68, 15.07], [1.56, 10.74, 15.07], [6.03, 10.74, 15.07], [5.35, 2.68, 15.07], [1.9, 6.71, 16.62], [5.69, 6.71, 16.62], [1.9, 1.34, 16.62], [5.69, 1.34, 16.62], [3.8, 8.05, 16.62], [0.0, 5.37, 16.62], [0.0, 2.2, 16.62], [3.8, 0.48, 16.62], [0.0, 8.53, 16.62], [3.8, 4.89, 16.62], [1.56, 0.0, 18.18], [2.24, 2.68, 18.18], [5.35, 2.68, 18.18], [6.03, 0.0, 18.18], [0.0, 4.03, 18.52], [3.8, 9.39, 18.52], [0.0, 9.39, 18.52], [3.8, 4.03, 18.52], [6.03, 8.05, 18.86], [5.35, 5.37, 18.86], [2.24, 5.37, 18.86], [1.56, 8.05, 18.86], [5.67, 1.39, 20.31], [1.93, 1.39, 20.32], [5.71, 6.68, 20.42], [1.88, 6.67, 20.43], [7.59, 2.71, 20.46], [3.8, 0.01, 20.35], [3.8, 7.55, 20.48], [7.59, 5.87, 20.4], [3.8, 3.16, 20.45], [7.59, 10.26, 20.41], [5.35, 5.32, 21.96], [6.13, 7.98, 22.12], [1.46, 7.98, 22.12], [2.24, 5.31, 21.96], [3.8, 9.3, 22.2], [0.0, 4.01, 22.44], [3.8, 4.01, 22.4], [0.0, 9.42, 22.21], [2.26, 2.65, 22.79], [1.75, 10.69, 22.35], [5.85, 10.7, 22.35], [5.34, 2.65, 22.79], [2.01, 6.53, 24.27], [5.58, 6.53, 24.26], [1.73, 1.11, 23.97], [5.86, 1.11, 23.97], [3.8, 8.1, 24.21], [0.0, 5.55, 24.12], [0.0, 2.16, 24.11], [3.8, 0.51, 24.15], [0.0, 10.21, 24.17], [3.8, 5.04, 24.19], [1.7, 0.53, 26.02], [5.89, 0.54, 26.02], [3.8, 9.68, 25.88], [0.0, 9.71, 26.16], [6.06, 8.34, 26.18], [1.54, 8.34, 26.17], [5.7, 1.64, 39.0], [0.0, 9.69, 39.12], [5.7, 9.69, 36.36], [0.01, 1.64, 36.36], [5.7, 1.63, 33.74], [0.01, 9.69, 33.74], [5.7, 9.61, 31.33], [0.0, 1.67, 30.97], [5.72, 1.62, 27.93], [0.01, 10.01, 28.99], [5.7, 7.01, 39.0], [0.0, 4.32, 39.12], [5.7, 4.32, 36.36], [0.01, 7.01, 36.36], [5.7, 7.0, 33.74], [0.01, 4.32, 33.74], [5.68, 4.23, 30.94], [0.01, 6.79, 31.02], [5.74, 7.4, 28.18], [0.01, 4.66, 28.03], [1.9, 1.64, 39.0], [3.8, 9.69, 39.12], [1.91, 9.69, 36.36], [3.8, 1.64, 36.36], [1.91, 1.63, 33.74], [3.8, 9.69, 33.74], [1.9, 9.62, 31.33], [3.81, 1.66, 30.95], [1.88, 1.62, 27.93], [3.8, 9.99, 28.98], [1.9, 7.01, 39.0], [3.8, 4.32, 39.12], [1.91, 4.32, 36.36], [3.8, 7.01, 36.36], [1.91, 7.0, 33.74], [3.8, 4.32, 33.74], [1.93, 4.22, 30.95], [3.8, 6.82, 30.97], [1.86, 7.4, 28.18], [3.79, 4.75, 27.78]], "relaxed_positions_A": [[5.9, 8.11, 6.96], [1.69, 8.11, 6.96], [3.79, 9.57, 7.17], [7.59, 9.23, 7.3], [1.48, 0.01, 7.52], [6.12, 0.01, 7.52], [1.92, 6.7, 8.93], [5.67, 6.7, 8.93], [1.8, 1.2, 9.12], [5.79, 1.2, 9.12], [3.79, 8.3, 8.98], [0.0, 5.51, 9.06], [0.0, 2.12, 9.05], [3.8, 0.72, 8.79], [0.0, 8.55, 9.11], [3.8, 5.18, 9.04], [1.58, 10.7, 10.62], [2.26, 2.7, 10.48], [5.34, 2.7, 10.48], [6.01, 10.7, 10.62], [7.59, 4.04, 10.78], [3.8, 9.26, 11.02], [7.59, 9.32, 11.01], [3.79, 4.1, 10.81], [6.01, 8.07, 11.29], [5.35, 5.36, 11.31], [2.24, 5.36, 11.3], [1.58, 8.07, 11.3], [5.69, 1.34, 12.83], [1.9, 1.34, 12.83], [5.69, 6.71, 12.83], [1.9, 6.71, 12.83], [7.59, 2.68, 12.83], [3.8, 10.74, 12.83], [3.8, 7.57, 12.83], [0.0, 5.85, 12.83], [3.8, 3.16, 12.83], [0.0, 10.26, 12.83], [5.35, 5.37, 14.39], [6.03, 8.05, 14.39], [1.56, 8.05, 14.39], [2.24, 5.37, 14.39], [3.8, 9.39, 14.73], [0.0, 4.03, 14.73], [3.8, 4.03, 14.73], [0.0, 9.39, 14.73], [2.24, 2.68, 15.07], [1.56, 10.74, 15.07], [6.03, 10.74, 15.07], [5.35, 2.68, 15.07], [1.9, 6.71, 16.62], [5.69, 6.71, 16.62], [1.9, 1.34, 16.62], [5.69, 1.34, 16.62], [3.8, 8.05, 16.62], [0.0, 5.37, 16.62], [0.0, 2.2, 16.62], [3.8, 0.48, 16.62], [0.0, 8.53, 16.62], [3.8, 4.89, 16.62], [1.56, 0.0, 18.18], [2.24, 2.68, 18.18], [5.35, 2.68, 18.18], [6.03, 0.0, 18.18], [0.0, 4.03, 18.52], [3.8, 9.39, 18.52], [0.0, 9.39, 18.52], [3.8, 4.03, 18.52], [6.03, 8.05, 18.86], [5.35, 5.37, 18.86], [2.24, 5.37, 18.86], [1.56, 8.05, 18.86], [5.65, 1.39, 20.36], [1.93, 1.39, 20.34], [5.72, 6.68, 20.44], [1.88, 6.67, 20.46], [7.59, 2.72, 20.46], [3.79, -0.0, 20.36], [3.8, 7.55, 20.47], [7.59, 5.86, 20.39], [3.79, 3.15, 20.44], [7.58, 10.28, 20.4], [5.37, 5.3, 21.95], [6.1, 7.99, 22.1], [1.45, 8.03, 22.01], [2.25, 5.29, 21.94], [3.75, 9.27, 22.23], [0.03, 4.04, 22.45], [3.8, 4.02, 22.41], [-0.01, 9.43, 22.2], [2.27, 2.66, 22.82], [1.71, 10.72, 22.37], [5.84, 10.69, 22.37], [5.33, 2.63, 22.77], [2.06, 6.4, 24.64], [5.6, 6.56, 24.25], [1.74, 1.12, 24.0], [5.83, 1.11, 23.98], [3.73, 8.07, 24.23], [0.04, 5.64, 24.07], [-0.01, 2.14, 24.07], [3.78, 0.45, 24.15], [-0.01, 10.15, 24.18], [3.85, 5.01, 24.21], [1.67, 0.54, 26.04], [5.9, 0.54, 26.04], [3.78, 9.66, 25.95], [-0.01, 9.73, 26.16], [6.07, 8.33, 26.19], [1.51, 8.34, 26.27], [5.68, 1.76, 39.0], [-0.02, 9.81, 39.12], [5.68, 9.81, 36.36], [-0.01, 1.76, 36.36], [5.68, 1.76, 33.74], [-0.01, 9.81, 33.74], [5.68, 9.74, 31.35], [-0.03, 1.77, 31.02], [5.72, 1.69, 27.89], [-0.04, 10.02, 29.02], [5.68, 7.13, 39.0], [-0.02, 4.45, 39.12], [5.68, 4.44, 36.36], [-0.01, 7.13, 36.36], [5.68, 7.13, 33.74], [-0.01, 4.44, 33.74], [5.66, 4.38, 30.92], [-0.01, 6.97, 31.08], [5.74, 7.35, 28.14], [0.04, 4.63, 28.06], [1.88, 1.76, 39.0], [3.78, 9.81, 39.12], [1.89, 9.81, 36.36], [3.78, 1.76, 36.36], [1.89, 1.76, 33.74], [3.79, 9.81, 33.74], [1.88, 9.78, 31.34], [3.8, 1.8, 30.93], [1.85, 1.67, 27.91], [3.8, 10.0, 29.04], [1.88, 7.13, 39.0], [3.78, 4.45, 39.12], [1.89, 4.44, 36.36], [3.78, 7.13, 36.36], [1.89, 7.13, 33.74], [3.79, 4.44, 33.74], [1.91, 4.35, 30.97], [3.79, 7.0, 31.05], [1.83, 7.4, 28.26], [3.75, 4.63, 27.93]], "largest_force_eV_per_A": 0.07}, "notes_on_the_results": {"warnings": ["La₂Hf₂O₇'s bare levels, and so the dipole, are those of its partly filled plane, and may be far from a real surface's. So may the line-up, where the crystals hardly bond.", "The joined cell has rearranged, moving an atom of O in La₂Hf₂O₇ by 1.6 Å, and another search could end elsewhere."]}, "run_times": ["structure search with the learned potential PET-MAD and D3 (150 atoms): 434 s on 16 vCPUs (AMD EPYC).", "r²SCAN+rVV10 potentials and edges of a bulk crystal in our DFT code (22 atoms): 9 s on 16 vCPUs (AMD EPYC).", "HSE06 band edges of a bulk crystal in our DFT code (22 atoms): 20 s on 60 vCPUs (AMD EPYC).", "r²SCAN+rVV10 relaxation of a slab in our DFT code, 3 runs (40 to 150 atoms): 113 to 1,409 s each on 16 vCPUs (Intel Xeon).", "r²SCAN+rVV10 single point of a slab in our DFT code, 3 runs (40 to 150 atoms): 52 to 1,151 s each on 16 vCPUs (AMD EPYC, Intel Xeon)."]}